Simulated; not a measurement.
{"series": "Pairs of Cl on a site of C with a defect on a site of Si in 4H-SiC, at the charge +1", "what_changes": "the partner", "about": "These values are gathered from the members' own records, and the series may have further members that aren't given here. A pair of members is compared in the methods that have both. The methods disagree on it if two put it in opposite orders, each by more than any stated margin, and it's otherwise too close to tell if one is within that margin. Signs are counted likewise. A percentage is null where the mean size is within the margin. Agreement between methods doesn't show that they're right.", "quantities": [{"quantity": "the relaxation volume with the Fermi level tied to the conduction band's edge, in Å³", "methods_and_checks": ["Plane-wave PAW DFT, from supercells' stresses, with each method on its own lattice. Against measurements, and as a share of their mean size, HSE06 missed the volumes of 12 dopants in Si, Ge, GaAs and diamond by 20% on average, the pressure shifts of 16 levels in Si, Ge, GaAs and InP by 19%, and the traceless dipoles of 6 defects in Si and diamond by 26%, with every clear sign right. Most of those levels' shifts are largely the band's own. No other host was checked, and so no oxide or nitride."], "members": [{"member": "Al on a site of Si", "HSE06": 14.1, "DD-r²SCAN": 14.2, "r²SCAN": 14.3}, {"member": "As on a site of Si", "HSE06": 16.2, "DD-r²SCAN": 16.3, "r²SCAN": 16.6}, {"member": "B on a site of Si", "HSE06": 4.6, "DD-r²SCAN": 4.9, "r²SCAN": 4.9}, {"member": "Be on a site of Si", "HSE06": 7.1, "DD-r²SCAN": 7.3, "r²SCAN": 7.4}, {"member": "C on a site of Si", "HSE06": 1.7, "DD-r²SCAN": 2.0, "r²SCAN": 2.3}, {"member": "Ga on a site of Si", "HSE06": 15.0, "DD-r²SCAN": 15.0, "r²SCAN": 15.2}, {"member": "Mg on a site of Si", "HSE06": 15.8, "DD-r²SCAN": 15.8, "r²SCAN": 16.1}, {"member": "P on a site of Si", "HSE06": 11.7, "DD-r²SCAN": 11.8, "r²SCAN": 12.0}, {"member": "Sc on a site of Si", "HSE06": 20.0, "DD-r²SCAN": 20.2, "r²SCAN": 20.4}, {"member": "Ti on a site of Si", "HSE06": 16.9, "DD-r²SCAN": 17.2, "r²SCAN": 17.1}, {"member": "a vacancy of Si", "HSE06": 7.9, "DD-r²SCAN": 8.1, "r²SCAN": 8.1}, {"member": "vanadium on a site of Si", "HSE06": 15.3, "DD-r²SCAN": 15.6, "r²SCAN": 15.5}], "agreement": {"margin": 0.7, "all methods": {"on_each_member's_sign": {"agree": 12, "disagree": 0}, "on_each_pair's_order": {"agree": 60, "disagree": 0, "too_close_to_tell": 6}}, "DD-r²SCAN against HSE06": {"on_each_member's_sign": {"agree": 12, "disagree": 0}, "on_each_pair's_order": {"agree": 61, "disagree": 0, "too_close_to_tell": 5}, "mean_difference": 0.175, "mean_absolute_difference_as_percent_of_the_mean_size": 1.4, "mean_absolute_difference_in_changes_between_members_as_percent_of_their_mean_size": 2.0}, "r²SCAN against HSE06": {"on_each_member's_sign": {"agree": 12, "disagree": 0}, "on_each_pair's_order": {"agree": 61, "disagree": 0, "too_close_to_tell": 5}, "mean_difference": 0.3, "mean_absolute_difference_as_percent_of_the_mean_size": 2.5, "mean_absolute_difference_in_changes_between_members_as_percent_of_their_mean_size": 2.0}}}]}